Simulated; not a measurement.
{"reaction": "Ru(C2H5)Cp(CO)2 + Si(NH2)4 → Ru(C2H5)(NH2)(CO)2 + Si(NH2)3(cyclo[CHCHCHCHCH])", "site": "Si(NH2)4 stands for an amino group. The surface is silicon nitride.", "what": "Exchange. It breaks Ru–C and Si–N, and makes Ru–N and Si–C.", "abbreviations": {"Cp": "cyclopentadienyl, C5H5"}, "about": "In area-selective deposition, unwanted growth often starts at a few sites or flaws of the surface that should stay bare. This is one first reaction at such a site, of a precursor, a fragment of one, an inhibitor, a co-reactant or a by-product. The second reactant is a small molecule that stands for one site of a surface, and its other groups only cap the bonds that would go on into the solid. It's free in the gas, so it lacks the solid's stiffness, crowding and neighbouring sites, and a cap that bends round and binds can set a value or a trend. Each molecule is taken as a monomer, though some dimerise, as many of Al's do. The entropies and rates are those of two free molecules, so they don't give a chance of sticking to a surface. The reaction was listed by rule, so the same pair may react faster in another way, and its molecules may never have been made. A complex may be held by a cap, and needn't be the lowest. Formulas show which atoms were joined at the start, and no multiple bonds.", "method": {"program": "PySCF 2.15.1, in Gaussian basis sets with density fitting. Elements beyond Kr have scalar-relativistic core potentials, and lighter ones no relativity.", "search": "The learned potential OrbMol-v2 searched each molecule's shapes, conformers and spins. It sought the path from random guesses with the bonds half made, and by drawing the free molecules together, and followed each saddle down on both sides. Isomers of one complex are taken to interconvert freely.", "structures": "The lowest few forms of each molecule and the lowest path's saddles were relaxed in ωB97X-D3(BJ), in def2-TZVP with def2-SVP on C and H. So were that path's intermediates, and the reactants' complex and the deepest one where the potential binds them by over 34 kJ/mol, in one whole spin. That functional also gave the harmonic vibrations (by finite differences), the dipoles, the Mayer bond orders and the Hirshfeld charges, whose free atoms are spherical, spin-restricted Hartree–Fock ones.", "energies": "Single points on those structures in def2-TZVPD, with no counterpoise correction. ωB97M-V is the main method, and each molecule has the spin that is lowest in it. Open shells are unrestricted, and so is a singlet saddle, pair's complex or molecule with a partly filled d shell, where ωB97X-D3(BJ) finds that lower. Those states were tested for stability only in that functional, from which the others start. The d⁰ molecules of Cr, Ru and Os were tested too, unless a doubt says otherwise, but are taken as open shells only where all four functionals prefer that by 8 kJ/mol or more, since exact exchange favours it. Other singlet molecules are restricted and untested. r²SCAN has no exact exchange, and usually puts barriers too low. Spin–orbit coupling is left out, but for the levels of free O, OH and halogen atoms, which are from separate first-order PBE0 runs in our DFT code.", "thermal_terms": "Ideal gases at 1 bar, of rigid rotors with unscaled harmonic vibrations, each in one conformer. The entropy of modes under about 100 cm⁻¹ is damped by Grimme's formula. All the methods share these terms.", "rates": "Transition-state theory from the free reactants over each saddle, with Eckart's tunnelling. That is in series with their meeting, as hard spheres 5 Å across, and with the products' parting, by detailed balance with such a meeting (or for a single product, with its falling apart at kT/h). They're forward rates, in the limit of high pressure, with any complex in a steady state. An error of 10 kJ/mol changes one eightfold at 300 °C. The shared entropies' error can be tenfold too, and isn't in the spread."}, "known_errors": ["Against measurements on small molecules, ωB97M-V missed three of our five marks. Its reaction enthalpies are off by 7 kJ/mol on average (8%) in 27 cases with no transition metal, which passed, and by 20 (24%) in 14 with one, which missed. Its 16 rates of abstraction are off threefold on average, which passed. Its 12 other rates are off twentyfold, and their changes between like cases by 106%, which missed. The worst are its only two of transition metals: Ti(NMe2)4 with NH3 is ten million times too slow, for no known reason, and Fe(CO)4 with H2, which changes spin, 20,000 times too fast. Its 20 activation energies are off by 7 kJ/mol (42%), which missed. In that order CCSD(T), which lacks that Ti case, is off by 6%, 16%, elevenfold, eightfold and 21%. Four more cases have no calculated rate. Nearly all the rates are of silanes and germanes, and none is of Mo, W, Ru, Rh or Ir, nor of an exchange between centres, a silylation, an addition to an oxo or a transfer of O.", "In 47 random cases with a rate, most of them small, a separate search from other random starts gave one over ten times higher in 1 (2%), by 300,000 times, and over ten times lower in 2.", "DFT refines only the potential's lowest saddle for a stage, unless that fails. ", "No site's model was checked against a measurement on a surface. So a small difference between two sites may be chance."], "molecules": {"Ru(C2H5)Cp(CO)2": {"spin": "singlet", "reacting_bonds": ["Ru–C 2.25 Å, order 0.38; summed over that group's 5 donor atoms, 1.82"], "charges_e": ["Ru +0.33"], "dipole_D": 2.94, "symmetry_number": 1}, "Si(NH2)4": {"spin": "singlet", "reacting_bonds": ["Si–N 1.72 Å, order 1.18"], "charges_e": ["Si +0.46"], "dipole_D": 0.01, "symmetry_number": 4}, "Ru(C2H5)(NH2)(CO)2": {"spin": "singlet", "reacting_bonds": ["Ru–N 1.96 Å, order 0.88"], "charges_e": ["Ru +0.35"], "dipole_D": 3.12, "symmetry_number": 1}, "Si(NH2)3(cyclo[CHCHCHCHCH])": {"spin": "singlet", "reacting_bonds": ["Si–C 1.91 Å, order 0.92"], "charges_e": ["Si +0.45"], "dipole_D": 1.3, "symmetry_number": 1}}, "reaction_enthalpy_at_298_K_kJ_mol": {"ωB97M-V": 257.6, "PW6B95-D3(BJ)": 250.3, "PBE0-D3(BJ)": 240.4, "r²SCAN-D4": 233.0, "range": "24.6 kJ/mol, 10% of their mean size", "signs": "agree"}, "of_which_zero_point_kJ_mol": -7.7, "reaction_entropy_at_298_K_J_mol_K": 42.8, "ωB97M-V_reaction_free_energy_at_1_bar_kJ_mol": {"100 °C": 241.8, "200 °C": 237.8, "300 °C": 233.8, "400 °C": 229.8}, "paths": [{"whole_spin": "singlet", "tries": 496, "path": "The lowest that one search found. A lower one may exist.", "another_search": "Those tries were in two searches, of which the other gave a path that DFT didn't confirm whole.", "stages": [{"saddle_between": "the reactants' complex and an intermediate with both the old and the new bonds, by descents on the potential, whose saddle is like this one", "imaginary_mode_cm-1": "109i", "enthalpy_over_the_free_reactants_at_298_K_kJ_mol": {"ωB97M-V": 112.0, "PW6B95-D3(BJ)": 107.6, "PBE0-D3(BJ)": 97.8, "r²SCAN-D4": 97.8, "range": "14.2 kJ/mol, 14% of their mean size", "signs": "agree"}, "of_which_zero_point_kJ_mol": 14.4, "entropy_at_298_K_J_mol_K": -219.3, "parting": ["Ru–C 2.44 Å, order 0.33; summed over that group's 5 donor atoms, 0.61", "Si–N 1.90 Å, order 0.84"], "forming": ["Ru–N 2.11 Å, order 0.50", "Si–C 2.07 Å, order 0.79"], "other_bonds_between_the_two": ["Ru–N 2.16 Å, order 0.46"], "charge_on_the_first_reactants_atoms_e": -0.01, "structure_Å": "Ru 0.00 0.00 0.00; C 0.95 1.26 -1.42; H 1.91 0.78 -1.68; H 1.23 2.21 -0.93; C 0.19 1.59 -2.70; H 0.76 2.31 -3.32; H -0.79 2.04 -2.50; H 0.04 0.70 -3.34; C 0.41 -2.86 1.85; H 1.29 -3.10 2.46; C -0.39 -1.65 1.99; H -0.32 -0.94 2.81; C -1.40 -1.70 1.04; H -2.31 -1.10 1.08; C -1.23 -2.91 0.20; H -2.15 -3.51 0.09; C -0.11 -3.62 0.85; H 0.27 -4.59 0.51; C 1.47 0.37 1.10; O 2.39 0.60 1.73; C -0.95 1.47 0.65; O -1.54 2.39 1.00; N -1.47 -0.60 -1.46; H -2.43 -0.61 -1.15; H -1.44 -0.06 -2.32; Si -0.80 -2.28 -1.72; N 0.84 -1.67 -0.98; H 1.29 -2.31 -0.34; H 1.54 -1.39 -1.66; N -2.08 -3.32 -2.31; H -2.80 -3.73 -1.74; H -2.27 -3.46 -3.29; N -0.04 -2.27 -3.31; H -0.43 -2.76 -4.10; H 0.89 -1.96 -3.50"}, {"imaginary_mode_cm-1": "135i", "enthalpy_over_the_free_reactants_at_298_K_kJ_mol": {"ωB97M-V": 146.5, "PW6B95-D3(BJ)": 153.0, "PBE0-D3(BJ)": 142.3, "r²SCAN-D4": 134.5, "range": "18.5 kJ/mol, 13% of their mean size", "signs": "agree"}, "of_which_zero_point_kJ_mol": 7.1, "entropy_at_298_K_J_mol_K": -204.8, "parting": ["Ru–C 2.47 Å, order 0.27; summed over that group's 5 donor atoms, 0.54", "Si–N 2.74 Å, order 0.17"], "forming": ["Ru–N 2.11 Å, order 0.61", "Si–C 1.91 Å, order 0.95"], "other_bonds_between_the_two": ["Ru–N 2.25 Å, order 0.36"], "charge_on_the_first_reactants_atoms_e": 0.03, "structure_Å": "Ru 0.00 0.00 0.00; C -0.34 -0.60 1.99; H -1.10 -1.41 1.98; H -0.84 0.25 2.50; C 0.85 -1.05 2.84; H 0.55 -1.35 3.86; H 1.60 -0.24 2.96; H 1.37 -1.90 2.39; C 0.82 3.28 0.07; H 1.86 3.62 0.15; C 0.18 2.34 0.99; H 0.59 2.02 1.95; C -1.12 2.13 0.56; H -1.91 1.67 1.14; C -1.36 2.90 -0.69; H -2.25 3.54 -0.66; C -0.07 3.65 -0.88; H 0.12 4.36 -1.69; C 0.26 -1.78 -0.37; O 0.39 -2.90 -0.56; C 1.85 0.25 0.25; O 2.98 0.39 0.37; N -3.02 1.08 -2.74; H -3.48 0.44 -2.11; H -3.65 1.61 -3.34; Si -1.57 1.80 -2.23; N -2.05 -0.22 -0.45; H -2.25 -1.13 -0.84; H -2.62 -0.18 0.39; N -0.14 0.73 -2.12; H -0.26 -0.10 -2.69; H 0.69 1.21 -2.46; N -1.34 2.93 -3.54; H -0.57 3.57 -3.57; H -1.60 2.64 -4.47"}], "lowest_complexes_found": [{"what": "an intermediate with both the old and the new bonds", "enthalpy_over_the_free_reactants_at_298_K_kJ_mol": {"ωB97M-V": 88.1, "PW6B95-D3(BJ)": 88.5, "PBE0-D3(BJ)": 77.3, "r²SCAN-D4": 76.6, "range": "11.9 kJ/mol, 14% of their mean size", "signs": "agree"}, "entropy_at_298_K_J_mol_K": -212.3, "parting": ["Ru–C 2.50 Å, order 0.32; summed over that group's 5 donor atoms, 0.60", "Si–N 1.95 Å, order 0.77"], "forming": ["Ru–N 2.10 Å, order 0.51", "Si–C 1.95 Å, order 0.87"], "other_bonds_between_the_two": ["Ru–N 2.15 Å, order 0.47"], "charge_on_the_first_reactants_atoms_e": 0.03}]}], "rates": {"°C": [100, 200, 300, 400], "log10_rate_constant_cm3_per_molecule_and_s": {"ωB97M-V": [-43.5, -35.8, -30.9, -28.3], "PW6B95-D3(BJ)": [-42.4, -35.0, -30.9, -28.7], "PBE0-D3(BJ)": [-41.1, -33.9, -30.0, -27.9], "r²SCAN-D4": [-40.0, -33.1, -29.3, -27.3], "range": [3.5, 2.7, 1.6, 1.4]}, "ωB97M-V_log10_chance_per_collision": [-33.9, -26.3, -21.5, -18.8], "ωB97M-V_limited_at_300_°C_by": "the products' parting, so this is only a ceiling, and the need to line up can make the real rate far lower", "ωB97M-V_tunnelling_factor_at_the_highest_saddle": [1.0, 1.0, 1.0, 1.0]}, "doubts": ["Some of these results are doubtful; see the notes after them."], "notes_on_the_results": {"doubts": ["The highest saddle is also held by another of the model's groups (Ru–N 2.25 Å, order 0.36). Unless that is a neighbouring group of the site itself, a surface may not offer it, so the saddle may lie too low."]}, "run_times": ["search over shapes, conformers and spins, with the learned potential OrbMol-v2, 4 runs (13 to 22 atoms): 44 to 219 s each on 4 vCPUs (AMD EPYC, Intel Xeon).", "ωB97X-D3(BJ) relaxations and vibrations, and single points in four functionals, in PySCF, 4 runs (13 to 22 atoms): 249 to 4,046 s each on 8 vCPUs (AMD EPYC).", "search for a reaction's path, with the learned potential OrbMol-v2, 3 runs (35 atoms): 3,190 to 5,796 s each on 16 vCPUs (AMD EPYC).", "ωB97X-D3(BJ) saddle search and vibrations, and single points in four functionals, in PySCF, 4 runs (35 atoms): 4,818 to 20,200 s each on 32 vCPUs (AMD EPYC).", "ωB97X-D3(BJ) relaxation of a complex, its vibrations, and single points in four functionals, in PySCF, 2 runs (35 atoms): 8,732 to 8,958 s each on 32 vCPUs (AMD EPYC, Intel Xeon)."]}